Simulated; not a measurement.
{"formula": "Sn2Bi2Po5", "space_group": "P-3m1", "property": "Bader charges", "method": {"name": "r²SCAN+rVV10, with Bader's analysis of the density", "program": "our DFT code", "known_error": "In our tests on over 100 crystals, our DFT code's and VASP's mean charges of an element differed by 0.01 e in the median, and by about 0.3 e at most, in perchlorates, where our DFT code's match a calculation with all the electrons."}, "notes": ["Sites are numbered by element in the order of the structure's list, and are given only where an element's atoms differ by 0.05 e or more.", "A Bader charge is not an oxidation state: in a salt it's usually smaller, and in an alloy it also counts how the atoms share the space.", "Our own script averages the atoms' charges, and gives any maximum of the density on a bond between two like atoms of a non-metal or metalloid to those atoms.", "Electrons between the atoms, as in an electride, count as an atom's unless the density has a maximum there.", "The values leave out spin–orbit coupling.", "The remaining notes are on the crystal's structure and ground state.", "Nearly all the compounds of Po from which the hull is built are copies of like elements' compounds, so a missing competing phase is likelier than usual."], "caution": "The crystal's structure or ground state is in some doubt; see the notes after the results.", "structure": {"cell": {"a": 4.532, "c": 17.963}, "sites": [["Sn", "2d", "1/3", "2/3", 0.1061], ["Bi", "2c", 0, 0, 0.3262], ["Po", "1a", 0, 0, 0], ["Po", "2d", "1/3", "2/3", 0.4243], ["Po", "2d", "1/3", "2/3", 0.7898]], "relaxed_in": "r²SCAN+rVV10", "starting_structure": "a guess, made by putting other elements into another crystal's structure, with its cell estimated from like compounds, by learned potentials and a fit to DFT's volumes"}, "values": {"mean_charges_e": {"Sn": 0.52, "Bi": 0.52, "Po": -0.42}, "charges_of_unlike_sites_e": {"Po1": -0.51, "Po2": -0.29, "Po3": -0.5}, "mean_basin_volumes_Å3": {"Sn": 27.6, "Bi": 30.3, "Po": 40.7}}, "ground_state": {"method": "r²SCAN+rVV10", "program": "our DFT code", "energy_above_hull_meV_per_atom": 6, "magnetic_order": "none"}, "notes_on_the_results": {"notes": ["The remaining notes are on the crystal's structure and ground state.", "The ground state's bands, in r²SCAN+rVV10, touch or overlap only slightly, and that functional can close a real gap.", "Spin–orbit coupling takes the ground state's density of states at the Fermi level from 0.00 to 0.09 per eV per atom."]}, "run_times": {"this_property": ["Our DFT code, r²SCAN+rVV10 single point with Bader charges (9 atoms, 363 k-points): 21 s on 16 vCPUs (Intel Xeon)."]}}